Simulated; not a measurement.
{"series": "Selective deposition: each precursor on a layer of PhCOOH [benzoic acid] on amorphous SiO₂ with 4.1 OH per nm²", "what_changes": "the precursor", "about": "These values are gathered from the members' own records, and the series may have further members that aren't given here. A pair of members is compared in the methods that have both. The methods disagree on it if two put it in opposite orders, each by more than any stated margin, and it's otherwise too close to tell if one is within that margin. Signs are counted likewise. A percentage is null where the mean size is within the margin. Agreement between methods doesn't show that they're right.", "quantities": [{"quantity": "the whole precursor's adsorption energy on the full layer, in eV", "methods_and_checks": ["Plane-wave PAW DFT on slabs in the DFT code. Learned potentials proposed the structures, r²SCAN+rVV10 converged them, and any other method is a single point on those. Energies have no zero-point terms. Each member has the fastest of its searched reactions, by transition-state theory at 250 °C and 10 Pa, so the sort can change along the series. A product can fall back until its by-product leaves, or until a further step uses it up, which is assumed to take a second. An H atom that splits off an arriving molecule on a metal is assumed not to return. The layer is one packing in a small periodic cell, on an ideal slab, and a missing molecule repeats in every cell. A real layer has a range of gaps, and boundaries and dirt, and can spread aside to make room. A co-reactant can also change it, as by hydrolysing a silane's remaining ligands. So these numbers don't say whether a real film grows. No barrier in a layer has been checked against a measurement. Forty cases on layers were searched again, from another seed and with twice the effort. In r²SCAN+rVV10, 76 bound states moved by 0.06 eV on average (5% of the binding), and three were lower by 0.2 to 0.9 eV. 126 reactions' tops moved by 0.15 eV (13% of their mean distance from the gas's level): 12 were lower by 0.2 to 1.3 eV, and 14 higher by 0.2 to 1.0. So the fastest rate at 250 °C moved over a hundredfold on 17 of 75 faces. Both searches share their potentials and their rules for sites, and can miss the same path. These are calculated steps on ideal slabs, and no forecast of whether or where a film grows, even where the methods agree. A rule that we built on such steps called 22 of 50 published cases of selective deposition rightly (44%), where always saying “no selectivity” gets 25."], "members": [{"member": "HfCl₄ [hafnium tetrachloride]", "r²SCAN+rVV10": -1.02, "rev-vdW-DF2": -0.77, "optB88-vdW": -1.05, "HSE06-D3(BJ)": -1.06, "ωB97M-V": -1.12}, {"member": "MoCl₅ [molybdenum pentachloride]", "r²SCAN+rVV10": -0.72, "rev-vdW-DF2": -0.64, "optB88-vdW": -0.88, "HSE06-D3(BJ)": -0.84}, {"member": "MoO₂Cl₂ [dichlorodioxomolybdenum]", "r²SCAN+rVV10": -0.48, "rev-vdW-DF2": -0.36, "optB88-vdW": -0.57, "HSE06-D3(BJ)": -0.57, "ωB97M-V": -0.53}, {"member": "Ru(tmm)(CO)₃ [tricarbonyl(trimethylenemethane)ruthenium]", "r²SCAN+rVV10": -0.6, "rev-vdW-DF2": -0.5, "optB88-vdW": -0.79, "HSE06-D3(BJ)": -0.56, "ωB97M-V": -0.7}]}, {"quantity": "the energy of the fastest reaction's top on the full layer, from the reactants, in eV", "methods_and_checks": ["Plane-wave PAW DFT on slabs in the DFT code. Learned potentials proposed the structures, r²SCAN+rVV10 converged them, and any other method is a single point on those. Energies have no zero-point terms. Each member has the fastest of its searched reactions, by transition-state theory at 250 °C and 10 Pa, so the sort can change along the series. A product can fall back until its by-product leaves, or until a further step uses it up, which is assumed to take a second. An H atom that splits off an arriving molecule on a metal is assumed not to return. The layer is one packing in a small periodic cell, on an ideal slab, and a missing molecule repeats in every cell. A real layer has a range of gaps, and boundaries and dirt, and can spread aside to make room. A co-reactant can also change it, as by hydrolysing a silane's remaining ligands. So these numbers don't say whether a real film grows. No barrier in a layer has been checked against a measurement. Forty cases on layers were searched again, from another seed and with twice the effort. In r²SCAN+rVV10, 76 bound states moved by 0.06 eV on average (5% of the binding), and three were lower by 0.2 to 0.9 eV. 126 reactions' tops moved by 0.15 eV (13% of their mean distance from the gas's level): 12 were lower by 0.2 to 1.3 eV, and 14 higher by 0.2 to 1.0. So the fastest rate at 250 °C moved over a hundredfold on 17 of 75 faces. Both searches share their potentials and their rules for sites, and can miss the same path. These are calculated steps on ideal slabs, and no forecast of whether or where a film grows, even where the methods agree. A rule that we built on such steps called 22 of 50 published cases of selective deposition rightly (44%), where always saying “no selectivity” gets 25."], "members": [{"member": "HfCl₄ [hafnium tetrachloride]", "note": "[C₇H₅O₂]* + HfCl₄ → Cl* + [C₇H₅O₂]HfCl₃, where the inhibitor's group is in square brackets. ", "r²SCAN+rVV10": 0.29, "rev-vdW-DF2": 0.42, "optB88-vdW": 0.11, "HSE06-D3(BJ)": 0.22, "ωB97M-V": 0.19}, {"member": "MoCl₅ [molybdenum pentachloride]", "note": "[C₇H₅O₂]* + MoCl₅ → Cl* + [C₇H₅O₂]MoCl₄, where the inhibitor's group is in square brackets.", "r²SCAN+rVV10": 1.46, "rev-vdW-DF2": 1.55, "optB88-vdW": 1.23, "HSE06-D3(BJ)": 1.47}, {"member": "MoO₂Cl₂ [dichlorodioxomolybdenum]", "note": "[C₇H₅O₂]* + MoO₂Cl₂ → Cl* + [C₇H₅O₂]MoO₂Cl, where the inhibitor's group is in square brackets. Its top is a constrained structure, and no saddle. Somewhere on its path other bonds changed too, or an inhibitor was pushed up.", "r²SCAN+rVV10": 0.91, "rev-vdW-DF2": 1.16, "optB88-vdW": 0.96, "HSE06-D3(BJ)": 1.01, "ωB97M-V": 0.82}, {"member": "Ru(tmm)(CO)₃ [tricarbonyl(trimethylenemethane)ruthenium]", "note": "[C₇H₅O₂]* + Ru(tmm)(CO)₃ → [C₇H₅O₂]Ru(tmm)(CO)₂* + CO, where the inhibitor's group is in square brackets.", "r²SCAN+rVV10": 1.39, "rev-vdW-DF2": 1.51, "optB88-vdW": 1.1, "HSE06-D3(BJ)": 1.41, "ωB97M-V": 1.18}]}, {"quantity": "the whole precursor's adsorption energy on the layer with one molecule missing, in eV", "methods_and_checks": ["Plane-wave PAW DFT on slabs in the DFT code. Learned potentials proposed the structures, r²SCAN+rVV10 converged them, and any other method is a single point on those. Energies have no zero-point terms. Each member has the fastest of its searched reactions, by transition-state theory at 250 °C and 10 Pa, so the sort can change along the series. A product can fall back until its by-product leaves, or until a further step uses it up, which is assumed to take a second. An H atom that splits off an arriving molecule on a metal is assumed not to return. The layer is one packing in a small periodic cell, on an ideal slab, and a missing molecule repeats in every cell. A real layer has a range of gaps, and boundaries and dirt, and can spread aside to make room. A co-reactant can also change it, as by hydrolysing a silane's remaining ligands. So these numbers don't say whether a real film grows. No barrier in a layer has been checked against a measurement. Forty cases on layers were searched again, from another seed and with twice the effort. In r²SCAN+rVV10, 76 bound states moved by 0.06 eV on average (5% of the binding), and three were lower by 0.2 to 0.9 eV. 126 reactions' tops moved by 0.15 eV (13% of their mean distance from the gas's level): 12 were lower by 0.2 to 1.3 eV, and 14 higher by 0.2 to 1.0. So the fastest rate at 250 °C moved over a hundredfold on 17 of 75 faces. Both searches share their potentials and their rules for sites, and can miss the same path. These are calculated steps on ideal slabs, and no forecast of whether or where a film grows, even where the methods agree. A rule that we built on such steps called 22 of 50 published cases of selective deposition rightly (44%), where always saying “no selectivity” gets 25."], "members": [{"member": "HfCl₄ [hafnium tetrachloride]", "r²SCAN+rVV10": -1.61, "rev-vdW-DF2": -1.36, "optB88-vdW": -1.6, "HSE06-D3(BJ)": -1.62, "ωB97M-V": -1.69}, {"member": "MoCl₅ [molybdenum pentachloride]", "r²SCAN+rVV10": -1.31, "rev-vdW-DF2": -1.17, "optB88-vdW": -1.49, "HSE06-D3(BJ)": -1.42}, {"member": "MoO₂Cl₂ [dichlorodioxomolybdenum]", "r²SCAN+rVV10": -0.95, "rev-vdW-DF2": -0.79, "optB88-vdW": -1.06, "HSE06-D3(BJ)": -1.07, "ωB97M-V": -0.97}, {"member": "Ru(tmm)(CO)₃ [tricarbonyl(trimethylenemethane)ruthenium]", "r²SCAN+rVV10": -0.82, "rev-vdW-DF2": -0.76, "optB88-vdW": -1.08, "HSE06-D3(BJ)": -0.87, "ωB97M-V": -0.89}]}, {"quantity": "the energy of the fastest reaction's top on the layer with one molecule missing, from the reactants, in eV", "methods_and_checks": ["Plane-wave PAW DFT on slabs in the DFT code. Learned potentials proposed the structures, r²SCAN+rVV10 converged them, and any other method is a single point on those. Energies have no zero-point terms. Each member has the fastest of its searched reactions, by transition-state theory at 250 °C and 10 Pa, so the sort can change along the series. A product can fall back until its by-product leaves, or until a further step uses it up, which is assumed to take a second. An H atom that splits off an arriving molecule on a metal is assumed not to return. The layer is one packing in a small periodic cell, on an ideal slab, and a missing molecule repeats in every cell. A real layer has a range of gaps, and boundaries and dirt, and can spread aside to make room. A co-reactant can also change it, as by hydrolysing a silane's remaining ligands. So these numbers don't say whether a real film grows. No barrier in a layer has been checked against a measurement. Forty cases on layers were searched again, from another seed and with twice the effort. In r²SCAN+rVV10, 76 bound states moved by 0.06 eV on average (5% of the binding), and three were lower by 0.2 to 0.9 eV. 126 reactions' tops moved by 0.15 eV (13% of their mean distance from the gas's level): 12 were lower by 0.2 to 1.3 eV, and 14 higher by 0.2 to 1.0. So the fastest rate at 250 °C moved over a hundredfold on 17 of 75 faces. Both searches share their potentials and their rules for sites, and can miss the same path. These are calculated steps on ideal slabs, and no forecast of whether or where a film grows, even where the methods agree. A rule that we built on such steps called 22 of 50 published cases of selective deposition rightly (44%), where always saying “no selectivity” gets 25."], "members": [{"member": "HfCl₄ [hafnium tetrachloride]", "note": "O–H* + HfCl₄ → O–HfCl₃* + HCl.", "r²SCAN+rVV10": -0.5, "rev-vdW-DF2": -0.22, "optB88-vdW": -0.51, "HSE06-D3(BJ)": -0.47, "ωB97M-V": -0.6}, {"member": "MoCl₅ [molybdenum pentachloride]", "note": "O–H* + MoCl₅ → O–MoCl₄* + HCl.", "r²SCAN+rVV10": 0.35, "rev-vdW-DF2": 0.5, "optB88-vdW": 0.27, "HSE06-D3(BJ)": 0.36}, {"member": "MoO₂Cl₂ [dichlorodioxomolybdenum]", "note": "O–H* + MoO₂Cl₂ → O–MoO₂Cl* + HCl.", "r²SCAN+rVV10": 0.04, "rev-vdW-DF2": 0.24, "optB88-vdW": 0.04, "HSE06-D3(BJ)": 0.07, "ωB97M-V": 0.05}, {"member": "Ru(tmm)(CO)₃ [tricarbonyl(trimethylenemethane)ruthenium]", "note": "[C₇H₅O₂]* + Ru(tmm)(CO)₃ → [C₇H₅O₂]Ru(tmm)(CO)₂* + CO, where the inhibitor's group is in square brackets.", "r²SCAN+rVV10": 0.99, "rev-vdW-DF2": 1.04, "optB88-vdW": 0.64, "HSE06-D3(BJ)": 0.98, "ωB97M-V": 0.83}]}]}